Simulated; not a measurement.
{"property": "how strain changes a point defect's energies", "host": "monoclinic HfO2", "formula": "HfO2", "defect": "In on a site of Hf paired with Si on a site of Hf", "symbol": "In_Hf–Si_Hf", "method": "Plane-wave PAW DFT, in a supercell of 144 sites with one k-point away from Γ, Gaussian smearing of 0.01 eV and no symmetry, at 0 K and without vibrations, dispersion or spin–orbit coupling. Each charge starts from its own lowest site, structure and spin, which a search of many sites, rebonded shapes and random moves had found in r²SCAN and HSE06, without strain and with an older build. HSE06 relaxed the atoms to 0.005 eV/Å without strain, and to 0.01 at each strain of the series. DD-r²SCAN and r²SCAN each moved the atoms again, without strain. Each method has its own lattice and elastic constants, and its cutoff's middle is 510 eV in HSE06, 570 eV in DD-r²SCAN and 570 eV in r²SCAN. DD-r²SCAN is a dielectric-dependent global hybrid on r²SCAN, whose 22.0% of exact exchange is the inverse of r²SCAN's optical permittivity. Each relaxed cell was searched for lower electronic states. A strained one starts from the unstrained structure and magnetic order, so another form may come lower under strain. Dipoles come from the stress less the perfect supercell's, averaged over the defect's own symmetry. Charged formation energies have Kumagai and Oba's correction, with r²SCAN's static permittivity and its slope in the strain. Their dipoles take the band edge's own slope, in place of the program's estimated offset.", "known_error": "Against measurements, and as a share of their mean size, HSE06 missed the volumes of 12 dopants in Si, Ge, GaAs and diamond by 20% on average, the pressure shifts of 16 levels in Si, Ge, GaAs and InP by 19%, and the traceless dipoles of 6 defects in Si and diamond by 26%, with every clear sign right. Most of those levels' shifts are largely the band's own. No other host was checked, and so no oxide or nitride.", "definitions": "Strain and stress are positive in tension. The conventional cell's a lies along x and its b in the plane of x and y, and tensors are listed as xx, yy, zz, yz, xz and xy. The elastic dipole is minus the formation energy's slope in the strain, with the atoms' chemical potentials fixed. The relaxation volume is that energy's slope in the pressure, where 1 Å³ is 6.24 meV/GPa. It's the crystal's change of volume at a fixed number of sites. An atom's listed neighbours are only its nearest, and may leave out bonds that are over about a tenth longer. A charged defect's values depend on where its electrons go, and have the Fermi level tied to the valence band's top unless they name the conduction band. Where a strain splits either edge, dipoles and slopes take its mean, while the series takes the highest valence state and the lowest conduction one. Under biaxial strain the crystal is a film on the named plane with a free face, and under uniaxial stress a bar along the named direction with free sides, both by linear elasticity. The values hold only for the printed form and its copies under the host's symmetry. Any form on an unlike site or along an unlike bond wasn't strained, though it can lie close in energy and have slopes of the other sign.", "notes": ["By the search it can also take the charge -3, -2, 0, +1 and +2, at which it wasn't strained."], "host_crystal": {"space_group": "P2_1/c", "a_b_c_Å": {"HSE06": [5.127, 5.174, 5.302], "DD-r²SCAN": [5.102, 5.164, 5.274], "r²SCAN": [5.113, 5.182, 5.295]}, "β_in_HSE06_degrees": 99.6, "volume_per_atom_Å3": {"HSE06": 11.56, "DD-r²SCAN": 11.42, "r²SCAN": 11.53}, "bulk_modulus_GPa": {"HSE06": 209, "DD-r²SCAN": 202, "r²SCAN": 195}, "elastic_constants_in_HSE06_GPa": {"C11": 358, "C12": 180, "C13": 107, "C15": 45, "C22": 421, "C23": 174, "C25": -9, "C33": 305, "C35": 2, "C44": 97, "C46": -11, "C55": 101, "C66": 141}, "band_gap_eV": {"HSE06": 5.72, "DD-r²SCAN": 6.59, "r²SCAN": 4.59}, "gap_under_pressure_meV_per_GPa": {"HSE06": 0.4, "DD-r²SCAN": 7.8, "r²SCAN": 5.4}, "dipole_to_add_per_unit_charge_for_the_conduction_band_in_HSE06_eV": [0.9, 1.7, -2.1, 0.0, -2.7, 0.0]}, "states": [{"charge": -1, "net_spin_μB": 0, "structure_in_HSE06": {"point_group_within_0.1_Å": "1", "in_words": "One In has 7 O at 2.08 to 2.39 Å, and lies on a site of Hf, which in the perfect crystal has 7 neighbours at a mean 2.15 Å. One Si has 4 O at 1.63 to 1.70 Å, and lies 0.54 Å from a site of Hf, which in the perfect crystal has 7 neighbours at a mean 2.15 Å. The host's other largest moves are O by 0.60 Å, O by 0.47 Å, O by 0.35 Å and O by 0.34 Å.", "nearest_atoms_Å": ["In -0.95 0.15 -1.14", "Si 0.94 -0.15 1.13", "O -0.31 0.86 0.86", "O 0.33 -1.51 1.86", "O 1.97 0.78 2.11", "O 0.96 -0.78 -0.45", "O 0.22 1.70 -1.90", "O -1.67 -1.29 -2.54", "O -2.09 -1.38 0.10", "O -2.60 1.34 -0.12", "O -2.18 1.29 -2.84", "O 2.76 -1.52 2.88", "O 3.33 -1.49 -0.04"]}, "Bader_charges_and_volumes_in_HSE06": "In +2.04 e and 11.3 Å³; Si +3.27 e and 3.2 Å³; the perfect host's Hf +2.77 e and 9.8 Å³; the perfect host's O -1.39 e and 12.5 Å³", "elastic_dipole_eV": {"HSE06": [6.7, -5.6, 3.3, -5.8, -3.4, -9.9], "DD-r²SCAN": [7.2, -6.6, 4.8, -6.2, -3.7, -10.2], "r²SCAN": [7.5, -5.5, 4.8, -5.8, -3.4, -9.7]}, "relaxation_volume_Å3": {"HSE06": 3.2, "DD-r²SCAN": 4.9, "r²SCAN": 4.9}, "relaxation_volume_with_the_Fermi_level_at_the_conduction_band_Å3": {"HSE06": 3.1, "DD-r²SCAN": 3.6, "r²SCAN": 4.1}, "slopes_of_the_formation_energy": {"meV_per_%_of_biaxial_strain": {"(0 0 1)": {"HSE06": 7, "DD-r²SCAN": 29, "r²SCAN": 15}}, "meV_per_%_of_strain_under_uniaxial_stress": {"[1 0 0]": {"HSE06": -100, "DD-r²SCAN": -115, "r²SCAN": -109}}}}], "agreement_of_the_methods": "Each of the defect's volumes and slopes has 3 methods. Of the 4 that aren't close to zero, they agree on every sign, and their range is a median 29% of the largest size.", "series_in_HSE06": {"hydrostatic_pressure": {"volume_change_%": [-1.5, 0.0, 1.5], "pressure_GPa": [3.05, 0.0, -3.16], "band_gap_eV": [5.732, 5.718, 5.723], "charge_-1": {"change_in_formation_energy_meV": [69, 0, -58], "mean_distance_from_In_to_its_6_nearest_O_Å": [2.192, 2.203, 2.215], "mean_distance_from_Si_to_its_4_nearest_O_Å": [1.672, 1.672, 1.672]}}, "biaxial_strain_on_(0 0 1)": {"strain_%": [-2.0, -1.0, 0.0, 1.0, 2.0], "stress_GPa": [-8.91, -4.41, 0.0, 4.24, 8.28], "volume_change_per_unit_strain": 1.08, "band_gap_eV": [5.882, 5.782, 5.718, 5.67, 5.63], "rise_of_the_valence_top_beyond_its_mean_slope_meV": [-37, -8, 0, -7, -28], "charge_-1": {"change_in_formation_energy_meV": [-87, -29, 0, -9, -65], "mean_distance_from_In_to_its_6_nearest_O_Å": [2.173, 2.188, 2.203, 2.218, 2.234], "mean_distance_from_Si_to_its_4_nearest_O_Å": [1.671, 1.671, 1.672, 1.672, 1.672]}}, "uniaxial_stress_along_[1 0 0]": {"strain_%": [-1.0, 0.0, 1.0], "stress_GPa": [-2.48, 0.0, 2.59], "volume_change_per_unit_strain": 0.49, "band_gap_eV": [5.737, 5.718, 5.7], "charge_-1": {"change_in_formation_energy_meV": [96, 0, -104], "mean_distance_from_In_to_its_6_nearest_O_Å": [2.199, 2.203, 2.208], "mean_distance_from_Si_to_its_4_nearest_O_Å": [1.673, 1.672, 1.67]}}}, "run_times": ["HSE06 relaxation and search for lower states of the perfect supercell, in the DFT code (144 atoms): 42 s on one H200.", "HSE06 relaxation and search for lower states, in the DFT code (144 atoms): 42 s on one H100.", "HSE06 relaxations and searches for lower states under strain of the perfect supercell, in the DFT code, 2 runs (144 atoms): 76 to 92 s each on one H200.", "HSE06 relaxations and searches for lower states under strain of the perfect supercell, in the DFT code (144 atoms): 138 s on one H100.", "HSE06 relaxations and searches for lower states under strain, in the DFT code (144 atoms): 274 s on one H100.", "DD-r²SCAN relaxation and search for lower states of the perfect supercell, in the DFT code (144 atoms): 56 s on one H200.", "DD-r²SCAN relaxation and search for lower states, in the DFT code (144 atoms): 72 s on one H100.", "r²SCAN relaxation and search for lower states of the perfect supercell, in the DFT code (144 atoms): 178 s on 16 vCPUs (AMD EPYC).", "r²SCAN relaxation and search for lower states, in the DFT code (144 atoms): 254 s on 16 vCPUs (Intel Xeon 6975P-C)."]}